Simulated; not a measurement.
{"formula": "HfZr2Rh5", "space_group": "Pbam", "property": "plasma frequency and Fermi velocity", "method": {"name": "r²SCAN", "program": "The DFT code and BoltzTraP2 26.3.1", "known_error": "In our tests on 28 metals, its plasma frequencies missed the measured ones by 13% in the median and were mostly too high, most of all in the magnets Fe and FeSn, at 1.7 and 2.6 times the measured."}, "notes": ["BoltzTraP2 interpolated the bands from 936 irreducible k-points. The sums over the Fermi surface are at 300 K, without spin–orbit coupling. The plasma frequency is Drude's, unscreened. All electrons are taken to have one mean free path λ, which isn't calculated. Correlations that make electrons heavier are left out."], "values": {"plasma_frequency_eV": 2.95, "rms_fermi_velocity_1e5_m_per_s": 3.76, "resistivity_times_mean_free_path_1e-16_ohm_m2": 23.8, "lowest_plasma_frequency_eV": 2.52, "highest_plasma_frequency_eV": 3.22, "resistivity_times_mean_free_path_along_best_axis_1e-16_ohm_m2": 21.2, "resistivity_times_mean_free_path_along_worst_axis_1e-16_ohm_m2": 29.5}, "structure": {"cell": {"a": 5.605, "b": 10.915, "c": 4.266}, "sites": [["Hf", "2a", 0, 0, 0], ["Zr", "4h", 0.1572, 0.3539, 0.5], ["Rh", "2c", 0, 0.5, 0], ["Rh", "4g", 0.0982, 0.7569, 0], ["Rh", "4h", 0.1836, 0.1071, 0.5]], "relaxed_in": "r²SCAN", "starting_structure": "a guess, made by putting other elements into another crystal's structure, and relaxing or resizing it with learned potentials"}, "ground_state": {"method": "r²SCAN", "program": "dft", "energy_above_hull_meV_per_atom": 0, "magnetic_order": "none"}, "notes_on_the_results": {"notes": ["The plasma frequency is 3.22 eV along a, 3.07 along c and 2.52 along b, with a root mean square of 2.95. On their own k-mesh, these sums have 0.38 states per eV and atom at the Fermi level.", "The resistivity times λ is 21.2 × 10⁻¹⁶ Ω m² along c, 22.3 along a and 29.5 along b, with a harmonic mean of 23.8."]}, "run_times": {"this_property": ["r²SCAN single point with band energies, 8 runs (16 atoms, 180 k-points): from 13 s (bands at 64 k-points) to 69 s (bands at 468 k-points) on 16 vCPUs, summing to 4.8 min.", "BoltzTraP2, band interpolation and Boltzmann transport, 4 runs (16 atoms, 9 bands): from 3 s (64 irreducible k-points) to 8 s (936 irreducible k-points) on 4 vCPUs (Intel Xeon), summing to 18 s.", "Together these used 78 vCPU-minutes."]}}